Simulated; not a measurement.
{"formula": "LaHfO2N", "space_group": "I2_12_12_1", "property": "lattice thermal conductivity", "of": {"temperature_K": 300}, "method": {"name": "harmonic phonons by finite displacements in r²SCAN", "program": "Our DFT code for the forces and phonopy 4.13 for the interpolation, with our own scripts for the force constants and sums", "known_error": "In our tests of r²SCAN, 11 of 136 crystals with a measured structure had an imaginary mode, and in 7 crystals whose lowest mode was at 20i to 73i cm⁻¹, VASP's lay within 9 cm⁻¹ of it."}, "notes": ["Wavevectors q are in the reciprocal axes of the conventional cell.", "The values leave out spin–orbit coupling.", "The remaining notes are on the crystal's structure and ground state.", "The gap in r²SCAN is typically 20 to 30% too narrow, by our tests."], "values": {"conductivity_W_per_m_K": null}, "structure": {"cell": {"a": 5.856, "b": 5.864, "c": 8.102}, "sites": [["La", "4a", 0.2302, 0, 0.25], ["Hf", "4b", 0.25, 0.5156, 0], ["O", "4a", 0.6464, 0, 0.25], ["O", "4c", 0, 0.25, 0.055], ["N", "4c", 0, 0.25, 0.4389]], "relaxed_in": "r²SCAN", "starting_structure": "a guess, made by putting other elements into another crystal's structure, and relaxing or resizing it with learned potentials"}, "ground_state": {"method": "r²SCAN", "program": "our DFT code", "energy_above_hull_meV_per_atom": 4, "magnetic_order": "none"}, "notes_on_the_results": {"notes": ["No conductivity was calculated, since the Boltzmann equation needs every phonon to be real.", "There are imaginary modes at 1 of the 5 wavevectors that were calculated. The lowest calculated mode is 63i cm⁻¹ at the zone-boundary point q = (0, 0, 1). It has 58% of its kinetic energy on La, 29% on O and 13% on N, and moves the atoms mostly along b. O moves furthest. So the crystal would distort at 0 K, unless zero-point motion prevents it. Heat can make such a structure stable, which harmonic phonons can't show."]}, "run_times": {"this_property": ["Our DFT code, r²SCAN single point, 19 runs (10 atoms, 128 k-points): 20 to 30 s each on 4 vCPUs (AMD EPYC), summing to 8.5 min.", "Our DFT code, r²SCAN single point, 55 runs (20 atoms, 64 k-points): 9 to 19 s each on 16 vCPUs (AMD EPYC), summing to 14 min.", "Our DFT code, r²SCAN DFPT permittivity and Born charges with their ground state (10 atoms, 4×4×4 k-mesh, further k-points of its own for the field's response): 30 s on 16 vCPUs (AMD EPYC).", "phonopy, phonon spectrum and thermal properties from given force constants (10 atoms): 5 s on 4 vCPUs (AMD EPYC).", "phonopy, phonon density of states from given force constants (10 atoms): 3 s on 4 vCPUs (AMD EPYC).", "Together these used 4.4 vCPU-hours."]}}